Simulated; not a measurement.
{"formula": "NaRuO2F2", "space_group": "P2_1/c", "property": "a calculation that gave no result", "of": {"calculation": "magnetocrystalline anisotropy", "settings": {"functional": "r2SCAN", "self-consistent": false}}, "method": {"name": "magnetocrystalline anisotropy, for the crystal as relaxed in r²SCAN", "program": "dft"}, "notes": ["The remaining notes are on the crystal's structure and ground state.", "r²SCAN can choose the wrong magnetic order, or give one to a crystal that really has none."], "caution": "The crystal's structure or ground state is in some doubt; see the notes after the results.", "structure": {"cell": {"a": 7.925, "b": 5.258, "c": 7.184, "beta": 100.61}, "sites": [["Na", "4e", 0.1356, 0.208, 0.3891], ["Ru", "4e", 0.3505, 0.7356, 0.2101], ["O", "4e", 0.3339, 0.6424, 0.9512], ["O", "4e", 0.4589, 0.0636, 0.8047], ["F", "4e", 0.1291, 0.5449, 0.1904], ["F", "4e", 0.1969, 0.0235, 0.1218]], "relaxed_in": "r²SCAN", "starting_structure": "a guess, made by putting other elements into another crystal's structure, and relaxing or resizing it with learned potentials"}, "ground_state": {"method": "r²SCAN", "program": "dft", "energy_above_hull_meV_per_atom": 0, "magnetic_order": "antiferromagnetic"}, "notes_on_the_results": {"notes": ["The anisotropy is not settled, since second variation couldn't be solved, and self-consistent runs alone aren't made for an order of so low a symmetry. The finest k-mesh has 54 points, with a smearing of 0.05 eV.", "The remaining notes are on the crystal's structure and ground state.", "Without a U, the gap in r²SCAN of a compound with moments on an open d shell can be several times too narrow.", "The ground state leaves out spin–orbit coupling, which is strong on Ru, and can change or remove the moments, and with them the order and any gap."]}, "run_times": {"this_calculation": ["r²SCAN single point with force-theorem magnetic anisotropy, stopped by an error (24 atoms, 54 k-points, spin-polarised): 73 s on 16 vCPUs (Intel Xeon).", "r²SCAN single point (24 atoms, 54 k-points, spin-polarised): 44 s on 16 vCPUs (Intel Xeon).", "pymatgen, Ewald sums of magnetic dipoles: 1 s on 4 vCPUs (AMD EPYC).", "Together these used 31 vCPU-minutes."]}}